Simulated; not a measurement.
{"material": "P4/mmm PdHg(110) on I4/mmm Bi₂O₂Te(101)", "family": "metals on semiconductors and insulators", "design": {"substrate": "Bi2O2Te", "film": "PdHg", "fit": 1}, "method": "One abrupt interface between two stoichiometric slabs in vacuum, at 0 K, with the film strained to the substrate. Indices are on the axes of each space group's standard setting. Each crystal was relaxed beforehand in r²SCAN+rVV10 in VASP. The learned potential PET-MAD ranked its faces and endings, and with D3 chose the arrangement, and but for magnetic metals and some other magnets set the film's thinning and inner displacements and each slab's far face, which DFT holds as they are. r²SCAN+rVV10 in our DFT code (PAW, 480 eV, dipole correction) relaxed up to 6 Å on each side of the interface, and the same atoms of each slab alone, for up to three pairs of endings. The values are those of the pair with the highest work of separation less the cost of its two cuts, which is the potential's less what the bare slabs gain in DFT. Band edges are those of the unstrained bulk crystals in HSE06, plus any spin–orbit shift, lined up by the atoms' potentials in each slab's middle, and followed to the interface along any field there. The spin–orbit shifts of Bi₂O₂Te are HSE06's own, on that build. They're how far the whole zone's edges move, against the mean potential, when the coupling is turned on.", "check_against_measurements": {"summary": "The barriers were compared with published measurements on 249 pairs, whatever face was measured and with a pair's two barriers related by its measured gap, and were 0.45 eV off for electrons and 0.53 for holes (root mean square), with the largest misses on wide gaps. Their differences between two substrates under one metal beat predicting none, though for electrons only narrowly without the gaps of over 5 eV, but those between two metals on one substrate didn't: they were 0.44 eV off against 0.38, though 70% of those measured at 0.2 eV or more had the right sign. The works were compared with those of 62 pairs, mostly from liquid drops on ceramics or glass and then raised by 28% (the median by which the solid metals' calculated surface energies exceed their liquids' measured surface tensions), and were 0.76 J/m² too high on average, most of all on nitrides, SiC and diamond, and their differences were worse than predicting none (1.04 against 0.54 J/m²). The dipole is unchecked. Where two metals' barriers were calculated to differ by 0.65 eV or more, the measured difference was typically a third of that, so a ranking of metals is the calculation's, and may not hold in real contacts. The 25 electron barriers that were calculated at 0.6 eV or less, with 1.5 eV or more for holes, were 0.5 eV too low on average. About a fifth of the library was added after this comparison: most of its magnets, ordered alloys and semimetals, every crystal of over 24 atoms, and those with Pr, Nd or a noble gas. Eleven electron barriers with those metals, seven of them Cr's, were then 0.77 eV off, or 0.43 without Cr on BN, which was 2.2 eV too low. Three more were stopped unfinished.", "properties": {"electron barrier": {"bar": "missed, with an error in a change of substrate of 0.63 eV, against a bar of 0.40 and 1.31 for predicting no change", "least_change_taken_as_resolved": "0.65 eV"}, "hole barrier": {"bar": "missed, with an error in a change of substrate of 0.80 eV, against a bar of 0.40 and 1.71 for predicting no change", "least_change_taken_as_resolved": "0.8 eV"}}, "failed": {"a barrier's change between two metals on one substrate": "an error of 0.44 eV, against a bar of 0.40 and 0.38 for predicting no change", "work of separation": "an error in a change of 1.04 J/m², against a bar of 0.45 and 0.54 for predicting no change"}}, "known_limit": "Against measurements of liquid metals on crystals with a gap, this method's works of separation did worse than predicting no change. They are those of ideal, clean faces, and can be many times the measured ones, above all on diamond, SiC and nitrides. Our DFT code often warns that a k-mesh, which is shifted off Γ, lacks the crystal's symmetry. For 107 bulk crystals with that warning, the HSE06 gaps were within 0.1 eV of VASP's. Its effect on the slabs is untested.", "warnings": ["Nothing tests how far the two crystals would react in time, or whether this interface could be grown. Other faces, endings or oxygen contents can give very different values."], "caution": "Some of these results are doubtful; see the notes after them.", "substrate": {"formula": "Bi2O2Te", "space_group": "I4/mmm", "lattice_lengths_A": [3.98, 3.98, 12.696], "face": "(101)", "cells_in_the_ending": 1, "outer_planes_before_relaxing": "Bi, O at 0.4 Å, Te at 1.3 Å, O at 2.3 Å", "on_the_relaxed_bare_face": "each element's outermost atom lies at a depth of 0.0 Å for Bi, 0.2 Å for O and 0.9 Å for Te", "hse06_gap_eV": 0.1, "r2scan_rvv10_gap_without_spin_orbit_coupling_eV": 0.18, "spin_orbit_coupling_included": true, "bare_ionisation_energy_eV": 4.17, "bare_electron_affinity_eV": 4.07}, "film": {"formula": "PdHg", "space_group": "P4/mmm", "lattice_lengths_A": [3.03, 3.03, 3.791], "face": "(110)", "cells_in_the_ending": 1, "outer_planes_before_relaxing": "PdHg, PdHg at 2.1 Å", "on_the_relaxed_bare_face": "each element's outermost atom lies at a depth of 0.0 Å for Hg and 0.3 Å for Pd", "note": "The lattice lengths are the unstrained crystal's, and the bare levels the strained film's.", "bare_work_function_eV": 4.49}, "fit": "3 cells of PdHg(110) on 2 of Bi₂O₂Te(101), with [001] along [010], in 53.0 Å² and 96 atoms; the film is strained by +5.0% and +3.5% in the plane and −6.1% along its normal", "values": {"electron_barrier_eV": null, "hole_barrier_eV": null, "work_of_separation_J_per_m2": 0.85, "shortest_distance_across_A": 2.63, "interface_dipole_eV": null}, "standard_errors": {"electron_barrier_eV": null, "hole_barrier_eV": null, "interface_dipole_eV": null}, "definitions": {"electron_barrier_eV": "The substrate's conduction edge less the Fermi level.", "hole_barrier_eV": "The Fermi level less the substrate's valence edge.", "work_of_separation_J_per_m2": "The energy to part the interface into two relaxed slabs, with the film still strained.", "shortest_distance_across_A": "The shortest distance between an atom of the substrate and one of the film.", "interface_dipole_eV": "How far joining raises the film's levels against the substrate's, from where a common vacuum level puts them.", "standard_errors": "Rough allowances for tied endings, a field in a slab, charge in r²SCAN's bands or a semimetal's gap on the k-mesh. They aren't statistical, and leave out the method's own error."}, "search": ["the learned potential PET-MAD, with D3's dispersion, relaxed 32 placings, and has a work of separation of 0.82 J/m² for this one", "Bi₂O₂Te ends, before relaxing and in one cell of its face, in Bi, O at 0.4 Å, Te at 1.3 Å, O at 2.3 Å", "PdHg ends, before relaxing and in one cell of its face, in PdHg, PdHg at 2.1 Å", "PdHg's (110) is (100) on the fcc-like axes that are often used for it"], "other_endings": [], "bonding": "shortest distance across 2.63 Å (Hg–O, the film's atom first); contacts within 1.17 times their covalent radii and 0.7 Å of both atoms' shortest: Pd–Bi 3.8 per nm² at 2.71–3.04 Å, Pd–Te 1.9 per nm² at 2.77 Å, Hg–Bi 1.9 per nm² at 2.94 Å", "structure": {"cell_A": [[3.98, 0.0, 0.0], [0.0, 13.305, 0.0], [0.0, 0.0, 48.0]], "symbols": "Bi O Te O Bi Bi O Te O Bi Bi O Te O Bi Bi O Te O Bi Bi O Te O Bi Bi O Te O Bi Bi O Te O Bi Bi O Te O Bi Bi O Te O Bi Bi O Te O Bi Bi O Te O Bi Bi O Te O Bi Pd Hg Pd Hg Pd Hg Pd Hg Pd Hg Pd Hg Pd Hg Pd Hg Pd Hg Pd Hg Pd Hg Pd Hg Pd Hg Pd Hg Pd Hg Pd Hg Pd Hg Pd Hg", "substrate_atoms": 60, "positions_from_the_learned_potential_A": [[3.97, 1.5, 7.13], [1.99, 2.65, 7.39], [0.0, 5.94, 8.06], [3.98, 2.26, 9.18], [1.99, 3.42, 9.41], [3.98, 0.48, 10.73], [1.99, 1.7, 11.04], [0.0, 4.76, 11.97], [0.0, 1.14, 12.92], [1.99, 2.31, 13.29], [1.99, 6.02, 14.45], [1.99, 0.54, 14.82], [0.0, 3.57, 15.77], [1.99, 6.6, 16.72], [1.99, 1.12, 17.09], [1.99, 4.83, 18.25], [0.0, 6.0, 18.62], [0.0, 2.38, 19.57], [1.99, 5.41, 20.52], [0.0, 6.58, 20.88], [1.99, 3.64, 22.05], [0.0, 4.81, 22.41], [0.01, 1.19, 23.42], [2.02, 4.26, 24.29], [0.03, 5.39, 24.6], [2.04, 2.52, 26.11], [0.09, 3.71, 26.16], [0.28, 0.33, 27.91], [2.08, 3.52, 28.02], [0.14, 4.73, 28.24], [1.98, 8.15, 7.13], [3.98, 9.3, 7.39], [1.99, 12.59, 8.06], [1.99, 8.91, 9.18], [3.98, 10.07, 9.41], [1.99, 7.13, 10.73], [0.0, 8.35, 11.04], [1.99, 11.41, 11.97], [1.99, 7.79, 12.92], [0.0, 8.96, 13.29], [3.98, 12.67, 14.45], [0.0, 7.19, 14.82], [1.99, 10.22, 15.77], [0.0, 13.25, 16.72], [0.0, 7.77, 17.09], [3.98, 11.48, 18.25], [1.99, 12.66, 18.62], [1.99, 9.03, 19.57], [0.0, 12.06, 20.52], [1.99, 13.23, 20.88], [3.98, 10.29, 22.05], [1.99, 11.47, 22.41], [1.98, 7.86, 23.32], [3.96, 10.98, 24.26], [1.96, 12.13, 24.55], [3.91, 9.16, 25.79], [1.93, 10.34, 26.03], [2.06, 6.92, 27.27], [3.88, 9.88, 27.86], [1.76, 10.94, 28.21], [0.68, 7.46, 40.55], [2.68, 9.67, 40.87], [0.69, 9.68, 38.7], [2.67, 7.46, 38.67], [0.69, 7.46, 36.68], [2.68, 9.67, 36.68], [0.71, 9.65, 34.66], [2.67, 7.46, 34.65], [0.68, 7.47, 32.56], [2.74, 9.62, 32.65], [0.81, 9.78, 30.72], [2.68, 7.48, 30.38], [0.68, 3.03, 40.55], [2.68, 5.24, 40.87], [0.69, 5.24, 38.7], [2.67, 3.02, 38.67], [0.69, 3.02, 36.68], [2.68, 5.24, 36.68], [0.66, 5.25, 34.68], [2.66, 3.03, 34.68], [0.65, 2.98, 32.65], [2.61, 5.25, 32.71], [0.59, 5.2, 30.87], [2.59, 2.9, 30.52], [0.68, 11.9, 40.55], [2.68, 0.8, 40.87], [0.69, 0.81, 38.7], [2.67, 11.89, 38.67], [0.69, 11.89, 36.68], [2.68, 0.8, 36.68], [0.67, 0.81, 34.68], [2.71, 11.88, 34.69], [0.75, 11.91, 32.75], [2.65, 0.85, 32.68], [0.64, 0.81, 30.6], [2.8, 12.0, 30.77]], "relaxed_positions_A": [[3.97, 1.5, 7.13], [1.99, 2.65, 7.39], [0.0, 5.94, 8.06], [3.98, 2.26, 9.18], [1.99, 3.42, 9.41], [3.98, 0.48, 10.73], [1.99, 1.7, 11.04], [0.0, 4.76, 11.97], [0.0, 1.14, 12.92], [1.99, 2.31, 13.29], [1.99, 6.02, 14.45], [1.99, 0.54, 14.82], [0.0, 3.57, 15.77], [1.99, 6.6, 16.72], [1.99, 1.12, 17.09], [1.99, 4.83, 18.25], [0.0, 6.0, 18.62], [0.0, 2.38, 19.57], [1.99, 5.41, 20.52], [0.0, 6.58, 20.88], [1.99, 3.64, 22.05], [0.0, 4.81, 22.41], [0.01, 1.2, 23.38], [2.02, 4.27, 24.29], [0.02, 5.4, 24.6], [2.03, 2.54, 26.11], [0.07, 3.71, 26.15], [0.1, 0.37, 27.89], [2.07, 3.52, 28.03], [0.13, 4.73, 28.25], [1.98, 8.15, 7.13], [3.98, 9.3, 7.39], [1.99, 12.59, 8.06], [1.99, 8.91, 9.18], [3.98, 10.07, 9.41], [1.99, 7.13, 10.73], [0.0, 8.35, 11.04], [1.99, 11.41, 11.97], [1.99, 7.79, 12.92], [0.0, 8.96, 13.29], [3.98, 12.67, 14.45], [0.0, 7.19, 14.82], [1.99, 10.22, 15.77], [0.0, 13.25, 16.72], [0.0, 7.77, 17.09], [3.98, 11.48, 18.25], [1.99, 12.66, 18.62], [1.99, 9.03, 19.57], [0.0, 12.06, 20.52], [1.99, 13.23, 20.88], [3.98, 10.29, 22.05], [1.99, 11.47, 22.41], [1.99, 7.86, 23.31], [3.96, 11.0, 24.26], [1.97, 12.13, 24.54], [3.92, 9.2, 25.87], [1.95, 10.37, 26.04], [2.07, 6.92, 27.28], [3.9, 9.98, 27.91], [1.79, 11.1, 28.2], [0.67, 7.41, 40.56], [2.67, 9.62, 40.87], [0.68, 9.63, 38.7], [2.66, 7.41, 38.68], [0.68, 7.41, 36.69], [2.67, 9.62, 36.69], [0.71, 9.59, 34.66], [2.66, 7.41, 34.65], [0.66, 7.41, 32.54], [2.74, 9.56, 32.66], [0.82, 9.73, 30.73], [2.63, 7.41, 30.43], [0.67, 2.98, 40.56], [2.67, 5.19, 40.87], [0.68, 5.19, 38.7], [2.66, 2.97, 38.68], [0.68, 2.97, 36.69], [2.67, 5.19, 36.69], [0.65, 5.21, 34.66], [2.64, 2.98, 34.67], [0.62, 2.9, 32.65], [2.61, 5.19, 32.72], [0.6, 5.1, 30.89], [2.54, 2.88, 30.54], [0.67, 11.85, 40.56], [2.67, 0.75, 40.87], [0.68, 0.76, 38.7], [2.66, 11.84, 38.68], [0.68, 11.84, 36.69], [2.67, 0.75, 36.69], [0.65, 0.77, 34.68], [2.72, 11.83, 34.69], [0.76, 11.86, 32.77], [2.6, 0.8, 32.66], [0.57, 0.76, 30.59], [2.82, 11.87, 30.84]], "largest_force_eV_per_A": 0.062}, "notes_on_the_results": {"warnings": ["Spin–orbit coupling may close or invert Bi₂O₂Te's gap, so its edges may be out by a few tenths of an eV.", "The Fermi level has reached r²SCAN's own conduction band, whose carriers hold it back, so the barriers are less sure. The edges are read just behind the relaxed atoms.", "The comparison with measurements had no search of the whole zone, and took every spin–orbit shift from r²SCAN, so it doesn't test how the edges of Bi₂O₂Te are found here."], "why_null": "Values of electron_barrier_eV, hole_barrier_eV and interface_dipole_eV that aren't known to be sound are left out."}, "run_times": ["structure search with the learned potential PET-MAD and D3 (96 atoms): 236 s on 16 vCPUs (AMD EPYC).", "r²SCAN+rVV10 potentials and edges of a bulk crystal in our DFT code (5 atoms): 5 s on 16 vCPUs (Intel Xeon).", "HSE06 band edges of a bulk crystal in our DFT code (5 atoms): 6 s on 16 vCPUs (AMD EPYC).", "r²SCAN+rVV10 relaxation of a slab in our DFT code, 3 runs (36 to 96 atoms): 66 to 733 s each on 16 vCPUs (Intel Xeon).", "r²SCAN+rVV10 single point of a slab in our DFT code, 3 runs (36 to 96 atoms): 49 to 1,262 s each on 16 vCPUs (Intel Xeon).", "HSE06 band edges of Bi₂O₂Te, at listed points and over the zone, in our DFT code (5 atoms): 12 s on 16 vCPUs (AMD EPYC).", "HSE06 band edges of Bi₂O₂Te over the zone, without and with spin–orbit coupling, each started from r²SCAN, in our DFT code (5 atoms): 234 s on 16 vCPUs (Intel Xeon)."]}